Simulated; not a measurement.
{"formula": "Ba2CeCu2Te5", "space_group": "C2/m", "property": "magnetic ground state among collinear orders", "method": {"name": "r²SCAN+rVV10", "program": "dft", "known_error": "On compounds of Ce, Yb and the actinides in our tests, it told rightly whether a magnet has a net moment or is an antiferromagnet in 29 of 41, and gave moments to 30 of 43 that have no magnetic order. Its competing phases and elements may have used any of our builds. Put on one zero, their energies agreed within 0.13 meV per atom in nine of ten, but about one magnetic run in fifty ended in another state."}, "notes": ["The moments are spins alone, and a site's is that within a sphere whose radius is about 0.4 of its atom's shortest bond.", "The values with spin–orbit coupling rest on a further run, with no atom moved and the spins started along c. All the others leave it out. A small change in Ce's spin doesn't show that the coupling matters little.", "r²SCAN leaves the 4f electron of trivalent Ce at the Fermi level, which can make an insulator a metal. A partly filled 4f shell has several states in r²SCAN, and a calculation can end in one that is up to 0.1 eV per atom above the lowest.", "r²SCAN+rVV10 can give a metal moments that are too large, or that the real one lacks, and can choose the wrong order.", "The moment on Ce is the spin alone, without the orbital moment, which opposes the spin and is usually larger."], "caution": "Some of these results are doubtful; see the notes after them.", "structure": {"cell": {"a": 14.872, "b": 4.489, "c": 10.314, "beta": 114.68}, "sites": [["Ba", "4i", 0.1772, 0, 0.7023], ["Ce", "2a", 0, 0, 0], ["Cu", "4i", 0.4501, 0, 0.7171], ["Te", "2d", 0, 0.5, 0.5], ["Te", "4i", 0.1482, 0, 0.3224], ["Te", "4i", 0.3769, 0, 0.066]], "relaxed_in": "r²SCAN+rVV10", "starting_structure": "a guess, made by putting other elements into another crystal's structure, and relaxing or resizing it with learned potentials"}, "values": {"magnetic_order": "antiferromagnetic", "kind_of_order_is_decided_in_this_method": true, "net_moment_μB_per_formula_unit": 0.0, "site_moments_μB": {"Ce": [0.77, -0.77]}, "with_spin_orbit": {"sizes_of_spin_moments_μB": {"Ce": 0.76}}, "without_it_on_the_same_k_points": {"sizes_of_spin_moments_μB": {"Ce": 0.77}}, "list_of_orders": [{"order": "the ground state's order (spins opposed in all of the Ce–Ce pairs at 4.48 Å, half at 7.80 Å and half at 10.09 Å)", "energy_meV_per_magnetic_atom": -12.1}, {"order": "spins opposed in half of the Ce–Ce pairs at 4.48 Å, 3/4 at 7.80 Å and 1/4 at 10.09 Å", "energy_meV_per_magnetic_atom": -11.3}, {"order": "spins opposed in none of the Ce–Ce pairs at 4.48 Å, none at 7.80 Å and all at 10.09 Å", "energy_meV_per_magnetic_atom": -10.3}, {"order": "spins opposed in none of the Ce–Ce pairs at 4.48 Å, all at 7.80 Å and none at 10.09 Å", "energy_meV_per_magnetic_atom": -9.8}, {"order": "parallel spins (0.6 μB on Ce)", "energy_meV_per_magnetic_atom": 0}]}, "ground_state": {"method": "r²SCAN+rVV10", "program": "dft", "energy_above_hull_meV_per_atom": 11}, "notes_on_the_results": {"notes": ["By their coarse meshes of k-points, the list's energies can be several meV off.", "Spins are opposed in all of the Ce–Ce pairs at 4.49 Å. The spins form alternating (1 1 −1) layers, 4.1 Å apart.", "This is the lowest state found from eight collinear starts. The list's distances and energies, per Ce, are from rougher runs with fewer k-points, on the structure relaxed from parallel spins. With the two compared states relaxed and with the full k-points, this state lies 17.6 meV per Ce below parallel spins. The list leaves out further states, from −5.1 up."]}}